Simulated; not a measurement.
{"material": "Fd-3m MgAl₂O₄(100) on I4mm Pb₂ZrTiO₆(110) [perovskite (100)]", "family": "junctions of semiconductors and insulators", "design": {"substrate": "Pb2ZrTiO6", "film": "MgAl2O4", "fit": 1}, "method": "One abrupt interface between two stoichiometric slabs in vacuum, at 0 K, with the film strained to the substrate. Indices are on the axes of each space group's standard setting. Each crystal was relaxed beforehand in r²SCAN+rVV10 in VASP. The learned potential PET-MAD ranked its faces and endings, and with D3 chose the arrangement, and but for magnetic metals and some other magnets set the film's thinning and inner displacements and each slab's far face, which DFT holds as they are. r²SCAN+rVV10 in our DFT code (PAW, 480 eV, dipole correction) relaxed up to 6 Å on each side of the interface, and the same atoms of each slab alone, for up to three pairs of endings. The values are those of the pair with the highest work of separation less the cost of its two cuts, which is the potential's less what the bare slabs gain in DFT. That pair's bare film is then compared, by its shape, with a table, made once beforehand, of the substrates that this library's calculations relaxed for the same cut of its face. Here the most like of them lies clearly above the lowest in a cell that tiles this one, of those with no more paired anions. So the film is also started from that lowest slab, strained to fit, and relaxed and run in the same way as the search's. It ends 0.82 J/m² lower, so the work of separation, the film's bare levels and the dipole are that film's. The field that carries the film's band edges to the interface in the joined cell is still fitted with the search's own film. Band edges are those of the unstrained bulk crystals in HSE06, plus any spin–orbit shift, lined up by the atoms' potentials in each slab's middle, and followed to the interface along any field there. The spin–orbit shifts of Pb₂ZrTiO₆ are HSE06's own, on that build. They're how far the whole zone's edges move, against the mean potential, when the coupling is turned on.", "check_against_measurements": {"summary": "The valence offsets were compared with published measurements on 103 pairs, whatever face was measured, and the conduction offsets on 40, many of them derived from measured gaps. They were 0.91 and 0.93 eV off (root mean square). Half of the valence offsets were within 0.38 eV, but 19 missed by over 1 eV, and the worst by 3.9 eV. Sorted afterwards, those with a face that is said to be made neutral by a partly filled plane, or with a warning of a field, did no better than predicting no change, and those with a gap of over 6 eV were about 1.2 eV off. The work and the dipole are unchecked. About a fifth of the library was added after this comparison: most of its magnets, ordered alloys and semimetals, every crystal of over 24 atoms, and those with Pr, Nd or a noble gas.", "properties": {"valence offset": {"bar": "missed, with a mean error in a change of 0.92 eV, against a bar of 0.35 and 1.76 for predicting no change", "least_change_taken_as_resolved": "0.95 eV"}, "conduction offset": {"bar": "missed, with a mean error in a change of 0.70 eV, against a bar of 0.35 and 1.42 for predicting no change", "least_change_taken_as_resolved": "0.95 eV"}}}, "known_limit": "Our DFT code often warns that a k-mesh, which is shifted off Γ, lacks the crystal's symmetry. For 107 bulk crystals with that warning, the HSE06 gaps were within 0.1 eV of VASP's. Its effect on the slabs is untested.", "warnings": ["Pb₂ZrTiO₆ is a small ordered cell, which stands for a crystal whose mixed atoms are usually disordered. Its gap and band edges may differ from a random one's by a few tenths of an eV.", "Nothing tests how far the two crystals would react in time, or whether this interface could be grown. Other faces, endings or oxygen contents can give very different values."], "caution": "Some of these results are doubtful; see the notes after them.", "substrate": {"formula": "Pb2ZrTiO6", "space_group": "I4mm", "lattice_lengths_A": [5.683, 5.683, 8.287], "face": "(110)", "cells_in_the_ending": 1, "outer_planes_before_relaxing": "ZrTiO₄, Pb₂O₂ at 2.0 Å", "on_the_relaxed_bare_face": "each element's outermost atom lies at a depth of 0.0 Å for O, 0.1 Å for Zr, 0.2 Å for Ti and 1.7 Å for Pb", "hse06_gap_eV": 3.11, "r2scan_rvv10_gap_without_spin_orbit_coupling_eV": 2.58, "spin_orbit_coupling_included": true, "bare_ionisation_energy_eV": 5.81, "bare_electron_affinity_eV": 2.7}, "film": {"formula": "MgAl2O4", "space_group": "Fd-3m", "lattice_lengths_A": [8.062, 8.062, 8.062], "face": "(100)", "cells_in_the_ending": 1, "outer_planes_before_relaxing": "AlO₂, Mg at 1.1 Å, Al₂O₄ at 2.1 Å (the cut goes through a plane of Al₂O₄, and leaves it partly filled, with AlO₂)", "on_the_relaxed_bare_face": "each element's outermost atom lies at a depth of 0.0 Å for O, 1.0 Å for Al and 1.2 Å for Mg", "note": "The lattice lengths are the unstrained crystal's, and the bare levels the strained film's.", "hse06_gap_eV": 7.27, "r2scan_rvv10_gap_without_spin_orbit_coupling_eV": 6.22, "spin_orbit_coupling_included": false, "bare_ionisation_energy_eV": 8.94, "bare_electron_affinity_eV": 1.67}, "fit": "1 cell of MgAl₂O₄(100) on 1 of Pb₂ZrTiO₆(110), with [01-1] along [1-11], in 33.3 Å² and 113 atoms; the film is strained by +2.8% and −0.3% in the plane and −1.3% along its normal", "values": {"valence_offset_eV": null, "conduction_offset_eV": null, "work_of_separation_J_per_m2": null, "shortest_distance_across_A": null, "interface_dipole_eV": null, "alignment": null}, "standard_errors": {}, "definitions": {"valence_offset_eV": "The film's valence edge less the substrate's.", "conduction_offset_eV": "The film's conduction edge less the substrate's.", "work_of_separation_J_per_m2": "The energy to part the interface into two relaxed slabs, with the film still strained.", "shortest_distance_across_A": "The shortest distance between an atom of the substrate and one of the film.", "interface_dipole_eV": "How far joining raises the film's levels against the substrate's, from where a common vacuum level puts them."}, "search": ["Pb₂ZrTiO₆ ends, before relaxing and in one cell of its face, in ZrTiO₄, Pb₂O₂ at 2.0 Å", "MgAl₂O₄ ends, before relaxing and in one cell of its face, in AlO₂, Mg at 1.1 Å, Al₂O₄ at 2.1 Å (the cut goes through a plane of Al₂O₄, and leaves it partly filled, with AlO₂)", "Pb₂ZrTiO₆'s indices are on its ordered cell's axes, and its (110) is the (100) face of its parent perovskite"], "other_endings": null, "bonding": null, "structure": {"cell_A": [[5.772, 0.0, 0.0], [-0.177, 5.769, 0.0], [0.0, 0.0, 51.2]], "symbols": "O Pb Pb O Zr Ti O O O O O Pb Pb O Zr Ti O O O O O Pb Pb O Zr Ti O O O O O Pb Pb O Zr Ti O O O O O Pb Pb O Zr Ti O O O O O Al O Mg O O Al Al O O Mg O O Al Al O O Mg O O Al Al O O Mg O O Al Al O O Mg O O Al Al O O Mg O O Al Al O O Mg O O Al Al O O Mg O O Al Al O O Mg O Al O", "substrate_atoms": 50, "positions_from_the_learned_potential_A": [[4.8, 1.56, 6.52], [4.1, 3.86, 6.61], [1.29, 1.42, 6.54], [1.71, 3.7, 6.65], [4.5, 1.13, 8.51], [1.47, 4.09, 8.47], [3.43, 2.86, 8.56], [-0.03, 5.16, 8.41], [2.82, 5.53, 8.43], [0.63, 2.26, 8.61], [1.75, 3.92, 10.48], [1.43, 1.33, 10.62], [4.19, 4.09, 10.57], [4.72, 1.11, 10.6], [1.51, 4.14, 12.56], [4.49, 1.24, 12.56], [0.11, 5.5, 12.56], [3.18, 2.52, 12.56], [0.28, 2.45, 12.56], [3.16, 5.42, 12.56], [4.69, 1.05, 14.51], [4.25, 4.28, 14.57], [1.45, 1.39, 14.57], [1.72, 3.93, 14.62], [4.48, 1.25, 16.57], [1.52, 4.12, 16.57], [3.08, 2.61, 16.57], [0.2, 5.4, 16.57], [3.07, 5.33, 16.57], [0.36, 2.53, 16.57], [1.72, 3.93, 18.52], [1.45, 1.39, 18.58], [4.25, 4.28, 18.58], [4.69, 1.05, 18.64], [1.5, 4.11, 20.58], [4.46, 1.16, 20.64], [0.14, 5.53, 20.58], [3.19, 2.53, 20.66], [0.25, 2.47, 20.68], [3.13, 5.44, 20.41], [4.5, 0.9, 22.57], [4.24, 3.95, 22.59], [1.5, 1.15, 22.56], [1.9, 4.33, 22.64], [4.58, 1.08, 24.64], [1.35, 4.02, 24.44], [3.13, 2.63, 24.37], [0.4, 5.6, 24.57], [3.51, 5.13, 25.26], [0.22, 2.67, 24.05], [0.89, 3.96, 44.68], [1.59, 5.31, 44.06], [2.33, 1.14, 44.15], [0.84, 2.48, 43.54], [4.51, 5.42, 42.46], [2.05, 5.18, 42.32], [3.41, 1.07, 42.42], [3.48, 3.94, 42.11], [2.2, 2.55, 42.11], [4.74, 2.5, 42.36], [0.35, 5.29, 41.31], [3.52, 3.72, 40.31], [3.49, 1.18, 40.44], [4.93, 2.4, 40.32], [2.03, 2.44, 40.28], [0.59, 1.14, 40.22], [0.55, 3.7, 40.2], [3.37, 5.37, 39.3], [1.85, 2.45, 38.4], [5.07, 2.4, 38.4], [0.53, 3.87, 38.31], [0.62, 0.98, 38.31], [4.98, 5.29, 38.22], [1.76, 5.33, 38.22], [3.46, 2.42, 37.32], [0.64, 0.81, 36.41], [0.51, 4.03, 36.41], [1.93, 5.31, 36.32], [4.82, 5.31, 36.32], [3.4, 4.03, 36.23], [3.53, 0.81, 36.23], [0.57, 2.42, 35.33], [4.65, 5.33, 34.42], [2.1, 5.29, 34.42], [3.51, 0.98, 34.33], [3.42, 3.87, 34.33], [2.19, 2.4, 34.24], [4.74, 2.45, 34.24], [0.49, 5.31, 33.34], [3.44, 3.7, 32.44], [3.49, 1.15, 32.44], [4.91, 2.42, 32.34], [2.02, 2.42, 32.34], [0.6, 1.15, 32.25], [0.55, 3.7, 32.25], [3.36, 5.32, 31.38], [1.86, 2.44, 30.42], [5.06, 2.4, 30.43], [0.52, 3.85, 30.38], [0.63, 0.99, 30.37], [4.98, 5.3, 30.33], [1.74, 5.3, 30.3], [3.48, 2.4, 29.24], [0.64, 0.77, 28.39], [0.46, 4.06, 28.51], [1.95, 5.27, 28.45], [4.75, 5.33, 28.51], [3.44, 4.05, 28.07], [3.49, 0.68, 28.38], [0.5, 2.47, 27.35], [1.67, 3.51, 26.25], [3.44, 3.52, 26.09], [4.66, 2.27, 26.38]], "relaxed_positions_A": [[4.8, 1.56, 6.52], [4.1, 3.86, 6.61], [1.29, 1.42, 6.54], [1.71, 3.7, 6.65], [4.5, 1.13, 8.51], [1.47, 4.09, 8.47], [3.43, 2.86, 8.56], [-0.03, 5.16, 8.41], [2.82, 5.53, 8.43], [0.63, 2.26, 8.61], [1.75, 3.92, 10.48], [1.43, 1.33, 10.62], [4.19, 4.09, 10.57], [4.72, 1.11, 10.6], [1.51, 4.14, 12.56], [4.49, 1.24, 12.56], [0.11, 5.5, 12.56], [3.18, 2.52, 12.56], [0.28, 2.45, 12.56], [3.16, 5.42, 12.56], [4.69, 1.05, 14.51], [4.25, 4.28, 14.57], [1.45, 1.39, 14.57], [1.72, 3.93, 14.62], [4.48, 1.25, 16.57], [1.52, 4.12, 16.57], [3.08, 2.61, 16.57], [0.2, 5.4, 16.57], [3.07, 5.33, 16.57], [0.36, 2.53, 16.57], [1.72, 3.93, 18.52], [1.45, 1.39, 18.58], [4.25, 4.28, 18.58], [4.69, 1.05, 18.64], [1.5, 4.11, 20.58], [4.47, 1.17, 20.62], [0.14, 5.54, 20.61], [3.18, 2.53, 20.67], [0.24, 2.48, 20.68], [3.14, 5.44, 20.41], [4.49, 0.91, 22.57], [4.25, 3.97, 22.55], [1.53, 1.17, 22.55], [1.9, 4.35, 22.64], [4.59, 1.1, 24.64], [1.35, 4.03, 24.44], [3.12, 2.64, 24.36], [0.43, 5.64, 24.57], [3.57, 5.14, 25.28], [0.22, 2.7, 24.05], [0.89, 3.94, 44.69], [1.59, 5.29, 44.06], [2.33, 1.12, 44.16], [0.84, 2.46, 43.54], [4.51, 5.4, 42.47], [2.05, 5.16, 42.33], [3.41, 1.05, 42.43], [3.48, 3.92, 42.12], [2.2, 2.53, 42.12], [4.74, 2.48, 42.37], [0.34, 5.27, 41.32], [3.52, 3.7, 40.32], [3.49, 1.16, 40.44], [4.93, 2.38, 40.33], [2.03, 2.42, 40.29], [0.59, 1.13, 40.23], [0.55, 3.68, 40.21], [3.37, 5.35, 39.31], [1.85, 2.43, 38.41], [5.07, 2.38, 38.41], [0.53, 3.85, 38.32], [0.62, 0.96, 38.32], [4.98, 5.27, 38.23], [1.76, 5.31, 38.23], [3.46, 2.4, 37.33], [0.64, 0.79, 36.42], [0.51, 4.02, 36.42], [1.93, 5.29, 36.33], [4.82, 5.29, 36.33], [3.4, 4.02, 36.24], [3.52, 0.79, 36.24], [0.57, 2.4, 35.34], [4.65, 5.31, 34.43], [2.1, 5.27, 34.43], [3.51, 0.96, 34.34], [3.42, 3.85, 34.34], [2.19, 2.38, 34.25], [4.73, 2.43, 34.25], [0.49, 5.29, 33.35], [3.44, 3.68, 32.45], [3.49, 1.13, 32.45], [4.9, 2.41, 32.35], [2.02, 2.41, 32.35], [0.6, 1.13, 32.26], [0.55, 3.68, 32.26], [3.35, 5.3, 31.37], [1.86, 2.42, 30.42], [5.06, 2.38, 30.44], [0.52, 3.83, 30.38], [0.63, 0.97, 30.36], [4.98, 5.28, 30.34], [1.74, 5.28, 30.3], [3.48, 2.38, 29.23], [0.63, 0.76, 28.39], [0.45, 4.04, 28.51], [1.95, 5.24, 28.44], [4.74, 5.31, 28.51], [3.43, 4.03, 28.1], [3.49, 0.66, 28.39], [0.52, 2.46, 27.33], [1.69, 3.54, 26.26], [3.45, 3.52, 26.07], [4.66, 2.27, 26.38]], "largest_force_eV_per_A": 0.069}, "notes_on_the_results": {"warnings": ["MgAl₂O₄'s bare levels, and so the dipole, are those of its partly filled plane, and may be far from a real surface's. So may the line-up, where the crystals hardly bond.", "The joined cell has rearranged, moving an atom of O in MgAl₂O₄ by 1.8 Å, and another search could end elsewhere.", "The crystals have begun to react or mix, and the values include that. These atoms have lost at least half of their shortest bonds to their own crystal, and are bonded to the other: 1 O of Pb₂ZrTiO₆ (from Ti to Al) and 1 O of MgAl₂O₄ (from Al to Ti).", "Alone, the slab of MgAl₂O₄ has rearranged, moving an atom of O by 2.8 Å. Its bare levels are that slab's, and the work is measured against it.", "The joined cell is the search's own, and wasn't started again from the lower bare film, so it may not be the lowest. A lower one would have a higher work, and could have another line-up and dipole.", "The comparison with measurements had each search's own bare slabs and joined cell, so it doesn't test a work that is found this way.", "The comparison with measurements had no search of the whole zone, and took every spin–orbit shift from r²SCAN, so it doesn't test how the edges of Pb₂ZrTiO₆ are found here."], "why_null": "Values of valence_offset_eV, conduction_offset_eV, work_of_separation_J_per_m2, shortest_distance_across_A, interface_dipole_eV, alignment, other_endings and bonding that aren't known to be sound are left out."}, "run_times": ["structure search with the learned potential PET-MAD and D3 (113 atoms): 385 s on 16 vCPUs (AMD EPYC).", "r²SCAN+rVV10 potentials and edges of a bulk crystal in our DFT code, 2 runs (10 to 14 atoms): 4 to 7 s each on 16 vCPUs (AMD EPYC).", "HSE06 band edges of a bulk crystal in our DFT code, 2 runs (10 to 14 atoms): 11 to 39 s each on 16 vCPUs (Intel Xeon).", "r²SCAN+rVV10 relaxation of a slab in our DFT code, 5 runs (50 to 113 atoms): 40 to 433 s each on 16 vCPUs (AMD EPYC, Intel Xeon).", "r²SCAN+rVV10 single point of a slab in our DFT code, 5 runs (50 to 113 atoms): 22 to 79 s each on 16 vCPUs (AMD EPYC, Intel Xeon).", "r²SCAN+rVV10 relaxation of the film that starts from the table's slab in our DFT code (63 atoms): 175 s on 16 vCPUs (Intel Xeon).", "r²SCAN+rVV10 single point of the film that starts from the table's slab in our DFT code (63 atoms): 63 s on 16 vCPUs (Intel Xeon).", "HSE06 band edges of Pb₂ZrTiO₆, at listed points and over the zone, in our DFT code (10 atoms): 21 s on 16 vCPUs (AMD EPYC).", "HSE06 band edges of Pb₂ZrTiO₆ over the zone, without and with spin–orbit coupling, each started from r²SCAN, in our DFT code (10 atoms): 351 s on 16 vCPUs (Intel Xeon).", "HSE06 band edges of MgAl₂O₄, at listed points and over the zone, in our DFT code (14 atoms): 17 s on 16 vCPUs (AMD EPYC)."]}